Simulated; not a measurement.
{"material": "perovskite BaTiO₃ with 2 Bi for Ba and 2 Sc for Ti in 8 formula units, with its cations in a quasi-random order, stress-free", "wanted": "its energy against competing phases", "series": ["perovskite ATiO₃ with 2 Bi for A and 2 Sc for Ti in 8 formula units, with its cations in a quasi-random order, stress-free: A changes", "perovskite BaTiO₃ with 2 M for Ba and 2 Sc for Ti in 8 formula units, with its cations in a quasi-random order, stress-free: M changes", "perovskite BaTiO₃ with n times 1 Bi for Ba and 1 Sc for Ti, with its cations in a quasi-random order, stress-free: the share changes"], "method": "Plane-wave PAW DFT in VASP 6.6.1 (a patched build, r10 and r13), at 0 K and without spin, in a neutral periodic cell, Ba₆Bi₂Ti₆Sc₂O₂₄. It has a cutoff of 600 eV, mostly the GW potentials, a correction for Pulay stress, and 8 k-points, moved a quarter of a step off Γ. Its cations' order is the one in that cell whose pair correlations are nearest to a random alloy's. The learned potential PET-MAD searched for distortions from 34 shaken starts, and PBEsol relaxed its lowest 2 minima and went on from the lowest. As the cell repeats, its added Bi and Sc atoms form endless rows of sites under 4 Å apart. Each functional relaxed the atoms and the lattice itself, and went on downhill wherever a vibration at Γ was unstable, alone or with a strain, whose stiffness was taken from the learned potential. So only distortions with this cell's period were tried. PBEsol then relaxed the cell again from the forms into which a field of 1 MV/cm, in any functional, had switched it while storing under a quarter of its work. The forms that the field gave in r²SCAN+rVV10 were also relaxed in their own functional. The other functionals relaxed PBEsol's lowest too, and each kept its own lowest. Each other phase has its own search and relaxations, in a cell and on a k-mesh of its own. HSE06's energies are for the r²SCAN+rVV10 structures, as PBEsol's on a fine k-mesh plus the hybrid's change from it on a coarse one.", "definitions": "A formula unit is that of the undoped host, BaTiO₃, with its share of any added or missing atoms. Energies have no zero-point or thermal part, and no surfaces. A cell's framework is the bonds of the cations on Ti's sites, up to 1.3 times each one's mean length. The cell counts as its phase while it keeps most of the ideal framework's bonds, gains few others, and keeps roughly its shape, so it may be tilted, distorted, or rebuilt around a dopant. Coordinations are Hoppe's effective ones. Other compounds of these elements, which weren't tried, may lie lower.", "known_errors": ["These energies have no check against measurements for such oxides.", "In four cases, finer k-meshes moved these energies by up to 1.5 meV per formula unit (6% of that difference), and HSE06's by up to 4 meV (1% of that one).", "A doped cell is one arrangement, and not an average over them. So the arrangement, and the cell's shape, can decide the sign of a change, and of a trend with the share.", "The learned potential slightly favours polar forms. Of the first 135 cells that were searched again from another seed, two ended lower, by 1 and 4 meV per formula unit. "], "doubts": ["Some of these results are doubtful; see the notes after them."], "a_formula_unit_could_split_into": {"perovskite BaTiO₃": 0.75, "perovskite BiScO₃": 0.25}, "its energy over the compounds into which it could split, in meV per formula unit": {"r²SCAN+rVV10": 30.5, "PBEsol": 54.9, "LDA": 71.7, "HSE06": 5.2, "methods_agree_on_the_sign": "yes"}, "each_phase_in_r²SCAN+rVV10": {"perovskite": {"space_group": "Cm", "a_b_c_A": [4.155, 3.989, 3.989], "volume_per_formula_unit_A3": 66.13, "mean_bond_A_and_coordination": {"Bi": [2.297, 4.4], "Ba": [2.858, 11.6], "Ti": [1.921, 4.8], "Sc": [2.09, 5.9]}, "framework's_bonds": {"ideal": 48, "lost": 0, "new": 0}, "largest_shift_from_an_ideal_site_A": 0.77, "HSE06_gap_eV": 4.08}, "perovskite BaTiO₃": {"space_group": "R3m", "a_b_c_A": [4.005, 4.005, 4.007], "volume_per_formula_unit_A3": 64.27, "mean_bond_A_and_coordination": {"Ba": [2.829, 11.9], "Ti": [1.952, 5.1]}, "framework's_bonds": {"ideal": 24, "lost": 0, "new": 0}, "largest_shift_from_an_ideal_site_A": 0.19, "HSE06_gap_eV": 3.87}, "perovskite BiScO₃": {"space_group": "R3c", "a_b_c_A": [4.076, 4.076, 4.076], "volume_per_formula_unit_A3": 67.71, "mean_bond_A_and_coordination": {"Bi": [2.366, 5.6], "Sc": [2.103, 5.8]}, "framework's_bonds": {"ideal": 24, "lost": 0, "new": 0}, "largest_shift_from_an_ideal_site_A": 0.75, "HSE06_gap_eV": 4.25}}, "notes_on_the_results": {"doubts": ["The perovskite BiScO₃ cell ends in another form in the LDA than in r²SCAN+rVV10 and PBEsol, so their values are for different structures, in which some distances differ by about 0.6 Å or more, even at one volume."]}, "run_times": ["a search with the learned potential PET-MAD, 3 runs (20 to 40 atoms): 81 to 244 s each on 16 vCPUs (AMD EPYC).", "PBEsol relaxation in VASP, 4 runs (40 atoms): 389 to 703 s each on 32 vCPUs (AMD EPYC, Intel Xeon).", "PBEsol forces on displaced atoms in VASP, 8 runs (40 atoms): 1,966 to 3,348 s each on 32 vCPUs (AMD EPYC).", "r²SCAN+rVV10 relaxation in VASP, 5 runs (40 atoms): 1,669 to 3,473 s each on 32 vCPUs (AMD EPYC, Intel Xeon).", "PBEsol permittivity and Born charges by perturbation theory in VASP, 3 runs (40 atoms): 1,875 to 4,613 s each on 32 vCPUs (AMD EPYC).", "r²SCAN+rVV10 forces on displaced atoms in VASP, 10 runs (40 atoms): 958 to 2,333 s each on 32 vCPUs (AMD EPYC, Intel Xeon).", "LDA relaxation in VASP (40 atoms): 520 s on 32 vCPUs (Intel Xeon).", "LDA forces on displaced atoms in VASP, 2 runs (40 atoms): 1,207 to 1,400 s each on 32 vCPUs (AMD EPYC).", "r²SCAN+rVV10 relaxation under constant forces in VASP, 10 runs (40 atoms): 1,244 to 2,081 s each on 32 vCPUs (AMD EPYC).", "PBEsol relaxation under constant forces in VASP, 3 runs (40 atoms): 452 to 1,229 s each on 32 vCPUs (AMD EPYC, Intel Xeon).", "LDA permittivity and Born charges by perturbation theory in VASP (40 atoms): 1,781 s on 32 vCPUs (AMD EPYC).", "LDA relaxation under constant forces in VASP, 3 runs (40 atoms): 627 to 1,248 s each on 32 vCPUs (AMD EPYC).", "r²SCAN+rVV10 levels on a fine mesh in VASP (40 atoms): 1,202 s on 32 vCPUs (Intel Xeon).", "PBEsol levels on a fine mesh in VASP, 2 runs (40 atoms): 593 to 703 s each on 32 vCPUs (AMD EPYC).", "LDA levels on a fine mesh in VASP (40 atoms): 874 s on 32 vCPUs (AMD EPYC).", "HSE06 single point in VASP, 3 runs (20 to 40 atoms): 410 to 1,380 s each on 32 vCPUs (AMD EPYC).", "dielectric-dependent hybrid single point in VASP (40 atoms): 1,048 s on 32 vCPUs (AMD EPYC).", "PBEsol relaxation in VASP, 9 runs (20 atoms): 127 to 335 s each on 16 vCPUs (AMD EPYC, Intel Xeon).", "PBEsol forces on displaced atoms in VASP, 6 runs (20 atoms): 767 to 1,398 s each on 16 vCPUs (AMD EPYC, Intel Xeon).", "r²SCAN+rVV10 relaxation in VASP, 4 runs (20 atoms): 628 to 1,327 s each on 16 vCPUs (AMD EPYC, Intel Xeon).", "PBEsol permittivity and Born charges by perturbation theory in VASP, 3 runs (20 atoms): 1,120 to 1,211 s each on 16 vCPUs (AMD EPYC, Intel Xeon).", "r²SCAN+rVV10 forces on displaced atoms in VASP, 4 runs (20 atoms): 716 to 1,034 s each on 16 vCPUs (AMD EPYC, Intel Xeon).", "LDA relaxation in VASP, 5 runs (20 atoms): 139 to 851 s each on 16 vCPUs (AMD EPYC, Intel Xeon).", "LDA forces on displaced atoms in VASP, 4 runs (20 atoms): 486 to 638 s each on 16 vCPUs (AMD EPYC).", "PBEsol levels on a fine mesh in VASP, 2 runs (20 atoms): 255 to 291 s each on 16 vCPUs (AMD EPYC)."]}